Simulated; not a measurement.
{"property": "how strain changes a point defect's energies", "host": "α-Al2O3", "formula": "Al2O3", "defect": "Ge on a site of Al paired with Zr on a site of Al", "symbol": "Ge_Al–Zr_Al", "method": "Plane-wave PAW DFT, in a supercell of 190 sites with one k-point away from Γ, Gaussian smearing of 0.01 eV and no symmetry, at 0 K and without vibrations, dispersion or spin–orbit coupling. Each charge starts from its own lowest site, structure and spin, which a search of many sites, rebonded shapes and random moves had found in r²SCAN and HSE06, without strain and with an older build. HSE06 relaxed the atoms to 0.005 eV/Å without strain, and to 0.01 at each strain of the series. DD-r²SCAN and r²SCAN each moved the atoms again, without strain. Each method has its own lattice and elastic constants, and its cutoff's middle is 510 eV in HSE06, 570 eV in DD-r²SCAN and 570 eV in r²SCAN. DD-r²SCAN is a dielectric-dependent global hybrid on r²SCAN, whose 32.2% of exact exchange is the inverse of r²SCAN's optical permittivity. G₀W₀ gives only the slope of the host's gap, on r²SCAN's orbitals and lattice and among 4×4×4 k-points. Each relaxed cell was searched for lower electronic states, with an open shell's net spin held. A strained one starts from the unstrained structure and magnetic order, so another form may come lower under strain. Dipoles come from the stress less the perfect supercell's, averaged over the defect's own symmetry. Charged formation energies have Kumagai and Oba's correction, with r²SCAN's static permittivity and its slope in the strain. Their dipoles take the band edge's own slope, in place of the program's estimated offset.", "known_error": "Against measurements, and as a share of their mean size, HSE06 missed the volumes of 12 dopants in Si, Ge, GaAs and diamond by 20% on average, the pressure shifts of 16 levels in Si, Ge, GaAs and InP by 19%, and the traceless dipoles of 6 defects in Si and diamond by 26%, with every clear sign right. Most of those levels' shifts are largely the band's own. No other host was checked, and so no oxide or nitride.", "definitions": "Strain and stress are positive in tension. The conventional cell's a lies along x and its b in the plane of x and y, and tensors are listed as xx, yy, zz, yz, xz and xy. The elastic dipole is minus the formation energy's slope in the strain, with the atoms' chemical potentials fixed. The relaxation volume is that energy's slope in the pressure, where 1 Å³ is 6.24 meV/GPa. It's the crystal's change of volume at a fixed number of sites. An atom's listed neighbours are only its nearest, and may leave out bonds that are over about a tenth longer. A charged defect's values depend on where its electrons go, and have the Fermi level tied to the valence band's top unless they name the conduction band. Where a strain splits either edge, dipoles and slopes take its mean, while the series takes the highest valence state and the lowest conduction one. Under biaxial strain the crystal is a film on the named plane with a free face, and under uniaxial stress a bar along the named direction with free sides, both by linear elasticity. The values hold only for the printed form and its copies under the host's symmetry. Any form on an unlike site or along an unlike bond wasn't strained, though it can lie close in energy and have slopes of the other sign.", "notes": ["By the search it can also take the charge -4, -3 and +2, at which it wasn't strained.", "All the methods share a supercell and k-point that needn't have the host's symmetry. Where an unpaired electron has nearly equal orbitals to choose from, that can pick one or turn the dipole."], "host_crystal": {"space_group": "R-3c", "a_b_c_Å": {"HSE06": [4.753, 4.753, 12.98], "DD-r²SCAN": [4.719, 4.719, 12.89], "r²SCAN": [4.759, 4.759, 12.996]}, "volume_per_atom_Å3": {"HSE06": 8.46, "DD-r²SCAN": 8.29, "r²SCAN": 8.5}, "bulk_modulus_GPa": {"HSE06": 258, "DD-r²SCAN": 277, "r²SCAN": 255}, "elastic_constants_in_HSE06_GPa": {"C11": 500, "C12": 166, "C13": 121, "C14": 21, "C24": -21, "C33": 503, "C44": 150, "C56": 21, "C66": 167}, "band_gap_eV": {"HSE06": 8.17, "DD-r²SCAN": 10.51, "r²SCAN": 7.15}, "gap_under_pressure_meV_per_GPa": {"HSE06": 51.3, "DD-r²SCAN": 50.2, "r²SCAN": 49.6, "G₀W₀": 56.8}, "dipole_to_add_per_unit_charge_for_the_conduction_band_in_HSE06_eV": [17.6, 17.6, 5.3, 0.0, 0.0, 0.0]}, "states": [{"charge": 0, "net_spin_μB": 0, "structure_in_HSE06": {"point_group_within_0.1_Å": "3", "in_words": "One Zr has 6 O at 2.04 to 2.13 Å, 1 Ge at 2.54 Å and 3 Al at 2.89 Å, and lies 0.33 Å from a site of Al, which in the perfect crystal has 6 neighbours at a mean 1.91 Å. One Ge has 3 O at 1.85 Å and 1 Zr at 2.54 Å, and lies 0.23 Å from a site of Al, which in the perfect crystal has 6 neighbours at a mean 1.91 Å. The host's other largest moves are O by 0.42 Å, O by 0.42 Å and O by 0.42 Å.", "nearest_atoms_Å": ["Zr 0.00 0.00 -1.27", "Ge 0.00 0.00 1.27", "O -0.76 1.54 1.97", "O -0.96 -1.43 1.97", "O 1.72 -0.12 1.97", "O 0.95 -1.58 -0.41", "O -1.85 -0.03 -0.41", "O 0.90 1.62 -0.41", "O 1.76 0.14 -2.47", "O -0.76 -1.60 -2.47", "O -1.00 1.46 -2.47", "Al -2.51 1.44 -1.17", "Al 0.01 -2.89 -1.17", "Al 2.50 1.46 -1.17"]}, "Bader_charges_and_volumes_in_HSE06": "Zr +2.56 e and 9.4 Å³; Ge +1.52 e and 9.8 Å³; the perfect host's Al +2.59 e and 3.1 Å³; the perfect host's O -1.72 e and 12.0 Å³", "elastic_dipole_eV": {"HSE06": [34.8, 34.8, 27.4, 0.0, 0.0, 0.0], "DD-r²SCAN": [37.0, 37.0, 28.9, 0.0, 0.0, 0.0], "r²SCAN": [35.0, 35.0, 27.5, 0.0, 0.0, 0.0]}, "relaxation_volume_Å3": {"HSE06": 20.0, "DD-r²SCAN": 19.8, "r²SCAN": 20.3}, "slopes_of_the_formation_energy": {"meV_per_%_of_biaxial_strain": {"(0 0 1)": {"HSE06": -564, "DD-r²SCAN": -601, "r²SCAN": -571}}, "meV_per_%_of_strain_under_uniaxial_stress": {"[1 0 0]": {"HSE06": -198, "DD-r²SCAN": -212, "r²SCAN": -201}}}}, {"charge": -1, "net_spin_μB": 1, "structure_in_HSE06": {"point_group_within_0.04_Å": "3", "in_words": "One Ge has 3 O at 2.00 Å and 1 Zr at 2.68 Å, and lies 0.46 Å from a site of Al, which in the perfect crystal has 6 neighbours at a mean 1.91 Å. One Zr has 3 O at 2.01 Å, 3 O at 2.18 Å, 1 Ge at 2.68 Å and 3 Al at 2.88 Å, and lies 0.43 Å from a site of Al, which in the perfect crystal has 6 neighbours at a mean 1.91 Å. The host's other largest moves are O by 0.40 Å, O by 0.40 Å, O by 0.40 Å and O by 0.31 Å. The largest moments, in μB, are 0.37 on Ge and 0.19 on Zr.", "nearest_atoms_Å": ["Ge 0.00 0.00 -1.34", "Zr 0.00 0.00 1.34", "O 1.96 0.13 -1.73", "O -0.87 -1.76 -1.73", "O -1.09 1.63 -1.73", "O 0.90 -1.61 0.54", "O -1.85 0.02 0.54", "O 0.94 1.59 0.54", "O -0.75 1.59 2.62", "O 1.76 -0.14 2.62", "O -1.00 -1.45 2.62", "Al 0.01 2.88 1.33", "Al 2.49 -1.45 1.33", "Al -2.50 -1.43 1.33"]}, "Bader_charges_and_volumes_in_HSE06": "Ge +0.99 e and 12.6 Å³; Zr +2.49 e and 9.7 Å³", "elastic_dipole_eV": {"HSE06": [48.8, 48.8, 19.4, 0.0, 0.0, 0.0], "DD-r²SCAN": [51.5, 51.5, 20.6, 0.0, 0.0, 0.0], "r²SCAN": [48.8, 48.8, 19.4, 0.0, 0.0, 0.0]}, "relaxation_volume_Å3": {"HSE06": 23.8, "DD-r²SCAN": 23.5, "r²SCAN": 24.0}, "relaxation_volume_with_the_Fermi_level_at_the_conduction_band_Å3": {"HSE06": 15.6, "DD-r²SCAN": 15.4, "r²SCAN": 16.1}, "slopes_of_the_formation_energy": {"meV_per_%_of_biaxial_strain": {"(0 0 1)": {"HSE06": -882, "DD-r²SCAN": -931, "r²SCAN": -884}}, "meV_per_%_of_strain_under_uniaxial_stress": {"[1 0 0]": {"HSE06": -309, "DD-r²SCAN": -328, "r²SCAN": -312}}}}, {"charge": -2, "net_spin_μB": 0, "structure_in_HSE06": {"point_group_within_0.1_Å": "3", "in_words": "One Zr has 3 O at 1.99 Å, 3 O at 2.23 Å and 1 Ge at 2.74 Å, and lies 0.54 Å from a site of Al, which in the perfect crystal has 6 neighbours at a mean 1.91 Å. One Ge has 3 O at 2.03 Å, 1 Al at 2.48 Å and 1 Zr at 2.74 Å, and lies 0.64 Å from a site of Al, which in the perfect crystal has 6 neighbours at a mean 1.91 Å. The host's other largest moves are Al by 0.73 Å, O by 0.42 Å, O by 0.42 Å and O by 0.42 Å.", "nearest_atoms_Å": ["Zr 0.00 0.00 -1.37", "Ge 0.00 0.00 1.37", "O 0.95 -1.61 -0.69", "O -1.86 -0.02 -0.69", "O 0.92 1.62 -0.69", "O -0.90 1.81 1.57", "O -1.12 -1.68 1.57", "O 2.02 -0.13 1.57", "O 1.75 0.15 -2.74", "O -0.75 -1.59 -2.74", "O -1.00 1.44 -2.74", "Al 0.00 0.00 3.85"]}, "Bader_charges_and_volumes_in_HSE06": "Zr +2.49 e and 9.7 Å³; Ge +0.29 e and 14.3 Å³", "elastic_dipole_eV": {"HSE06": [62.3, 62.3, 17.3, 0.0, 0.0, 0.0], "DD-r²SCAN": [65.9, 65.9, 17.4, 0.0, 0.0, 0.0], "r²SCAN": [62.3, 62.3, 16.4, 0.0, 0.0, 0.0]}, "relaxation_volume_Å3": {"HSE06": 28.8, "DD-r²SCAN": 28.2, "r²SCAN": 28.9}, "relaxation_volume_with_the_Fermi_level_at_the_conduction_band_Å3": {"HSE06": 12.3, "DD-r²SCAN": 12.1, "r²SCAN": 13.0}, "slopes_of_the_formation_energy": {"meV_per_%_of_biaxial_strain": {"(0 0 1)": {"HSE06": -1163, "DD-r²SCAN": -1234, "r²SCAN": -1169}}, "meV_per_%_of_strain_under_uniaxial_stress": {"[1 0 0]": {"HSE06": -408, "DD-r²SCAN": -435, "r²SCAN": -412}}}}], "levels": [{"transition": "(0/-1)", "above_the_valence_band_eV": {"HSE06": 6.74, "DD-r²SCAN": 8.02, "r²SCAN": 5.86}, "growth_of_its_distance_from_the_valence_band_meV_per_GPa": {"HSE06": 24, "DD-r²SCAN": 23, "r²SCAN": 23}, "growth_of_its_distance_from_the_conduction_band_meV_per_GPa": {"HSE06": 27, "DD-r²SCAN": 27, "r²SCAN": 26}}, {"transition": "(-1/-2)", "above_the_valence_band_eV": {"HSE06": 6.89, "DD-r²SCAN": 8.21, "r²SCAN": 6.15}, "growth_of_its_distance_from_the_valence_band_meV_per_GPa": {"HSE06": 31, "DD-r²SCAN": 30, "r²SCAN": 30}, "growth_of_its_distance_from_the_conduction_band_meV_per_GPa": {"HSE06": 20, "DD-r²SCAN": 21, "r²SCAN": 19}}], "agreement_of_the_methods": "Each of the defect's volumes and slopes has 3 methods. Of the 15 that aren't close to zero, they agree on every sign, and their range is a median 5% of the largest size. They agree on the order of the charges' volumes.", "series_in_HSE06": {"hydrostatic_pressure": {"volume_change_%": [-1.5, 0.0, 1.5], "pressure_GPa": [3.99, 0.0, -3.74], "band_gap_eV": [8.369, 8.17, 7.973], "charge_0": {"change_in_formation_energy_meV": [489, 0, -476], "mean_distance_from_Zr_to_its_6_nearest_O_Å": [2.079, 2.087, 2.095], "mean_distance_from_Ge_to_its_3_nearest_O_Å": [1.847, 1.855, 1.863]}, "charge_-1": {"change_in_formation_energy_meV": [581, 0, -568], "mean_distance_from_Ge_to_its_3_nearest_O_Å": [1.988, 2.0, 2.012], "mean_distance_from_Zr_to_its_6_nearest_O_Å": [2.087, 2.095, 2.104]}, "charge_-2": {"change_in_formation_energy_meV": [723, 0, -701], "mean_distance_from_Zr_to_its_3_nearest_O_Å": [1.978, 1.987, 1.994], "mean_distance_from_Ge_to_its_3_nearest_O_Å": [2.021, 2.029, 2.042]}, "(0/-1)_above_the_valence_band_eV": [6.835, 6.743, 6.651], "(-1/-2)_above_the_valence_band_eV": [7.029, 6.887, 6.755]}, "biaxial_strain_on_(0 0 1)": {"strain_%": [-2.0, -1.0, 0.0, 1.0, 2.0], "stress_GPa": [-13.01, -6.29, 0.0, 5.88, 11.37], "volume_change_per_unit_strain": 1.52, "band_gap_eV": [8.594, 8.408, 8.17, 7.843, 7.519], "rise_of_the_valence_top_beyond_its_mean_slope_meV": [222, 88, 0, -2, -6], "charge_0": {"change_in_formation_energy_meV": [1154, 570, 0, -557, -1100], "mean_distance_from_Zr_to_its_6_nearest_O_Å": [2.067, 2.077, 2.087, 2.097, 2.107], "mean_distance_from_Ge_to_its_3_nearest_O_Å": [1.832, 1.844, 1.855, 1.867, 1.878]}, "charge_-1": {"change_in_formation_energy_meV": [1577, 803, 0, -872, -1722], "mean_distance_from_Ge_to_its_3_nearest_O_Å": [1.966, 1.983, 2.0, 2.017, 2.034], "mean_distance_from_Zr_to_its_6_nearest_O_Å": [2.076, 2.086, 2.095, 2.105, 2.115]}, "charge_-2": {"change_in_formation_energy_meV": [1901, 988, 0, -1140, -2253], "mean_distance_from_Zr_to_its_3_nearest_O_Å": [1.966, 1.976, 1.987, 1.997, 2.008], "mean_distance_from_Ge_to_its_3_nearest_O_Å": [1.998, 2.014, 2.029, 2.045, 2.061]}, "(0/-1)_above_the_valence_band_eV": [7.166, 6.976, 6.743, 6.428, 6.121], "(-1/-2)_above_the_valence_band_eV": [7.211, 7.072, 6.887, 6.619, 6.356]}, "uniaxial_stress_along_[1 0 0]": {"strain_%": [-1.0, 0.0, 1.0], "stress_GPa": [-4.3, 0.0, 4.23], "volume_change_per_unit_strain": 0.53, "band_gap_eV": [8.242, 8.17, 8.053], "rise_of_the_valence_top_beyond_its_mean_slope_meV": [40, 0, 0], "charge_0": {"change_in_formation_energy_meV": [198, 0, -197], "mean_distance_from_Zr_to_its_6_nearest_O_Å": [2.083, 2.087, 2.091], "mean_distance_from_Ge_to_its_3_nearest_O_Å": [1.851, 1.855, 1.859]}, "charge_-1": {"change_in_formation_energy_meV": [265, 0, -312], "mean_distance_from_Ge_to_its_3_nearest_O_Å": [1.994, 2.0, 2.006], "mean_distance_from_Zr_to_its_6_nearest_O_Å": [2.092, 2.095, 2.099]}, "charge_-2": {"change_in_formation_energy_meV": [322, 0, -406], "mean_distance_from_Zr_to_its_3_nearest_O_Å": [1.983, 1.987, 1.99], "mean_distance_from_Ge_to_its_3_nearest_O_Å": [2.024, 2.029, 2.035]}, "(0/-1)_above_the_valence_band_eV": [6.811, 6.743, 6.628], "(-1/-2)_above_the_valence_band_eV": [6.944, 6.887, 6.794]}}, "run_times": ["HSE06 relaxation and search for lower states of the perfect supercell, in the DFT code (190 atoms): 35 s on one H200.", "HSE06 relaxation and search for lower states, in the DFT code, 3 runs (190 atoms): 32 to 40 s each on one H100.", "HSE06 relaxations and searches for lower states under strain of the perfect supercell, in the DFT code (190 atoms): 43 s on one H100.", "HSE06 relaxations and searches for lower states under strain of the perfect supercell, in the DFT code, 2 runs (190 atoms): 41 to 74 s each on one H200.", "HSE06 relaxations and searches for lower states under strain, in the DFT code, 3 runs (190 atoms): 161 to 248 s each on one H100.", "DD-r²SCAN relaxation and search for lower states of the perfect supercell, in the DFT code (190 atoms): 36 s on one H200.", "DD-r²SCAN relaxation and search for lower states, in the DFT code, 3 runs (190 atoms): 44 to 48 s each on one H100.", "r²SCAN relaxation and search for lower states of the perfect supercell, in the DFT code (190 atoms): 118 s on 8 vCPUs (AMD EPYC).", "r²SCAN relaxation and search for lower states, in the DFT code, 3 runs (190 atoms): 242 to 391 s each on 8 vCPUs (AMD EPYC 9755)."]}